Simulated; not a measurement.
{"series": "Wet etching by OH⁻, with no further water molecules: Si(SiH₃)–SiH₃, with H or F on the centre", "what_changes": "the number of F groups on the centre", "about": "These values are gathered from the members' own records, and the series may have further members that aren't given here. A pair of members is compared in the methods that have both. The methods disagree on it if two put it in opposite orders, each by more than any stated margin, and it's otherwise too close to tell if one is within that margin. Signs are counted likewise. A percentage is null where the mean size is within the margin. Agreement between methods doesn't show that they're right.", "quantities": [{"quantity": "the free-energy barrier at 25 °C, in kJ/mol, as the largest rise from the separate reactants, their complex or an intermediate", "methods_and_checks": ["Each cluster is a free molecule, whose name gives the bond that breaks after a dash, or as atoms 1 and 2 of its SMILES, and one step's rate isn't a film's etch rate. The functionals' values are def2-TZVPD single points by PySCF 2.15.1, in SMD water unless another continuum is named, on B3LYP-D4's structures, which a learned potential proposed, and with B3LYP-D4's vibrations. Any CCSD(T) is Psi4 1.11's DLPNO, with MP2's correction to the basis limit and ωB97M-V's solvation. The separate reactants are the cluster alone, and the etchant with its waters, each at 1 mol/L but for water, which is pure. Every method's barrier is along the path whose top is the lowest found by ωB97M-V, though it may start from a minimum beside that path, and every method's highest free energy is on that same path, which needn't be the lowest by the other methods. These calculations missed their check against measurements. ωB97M-V's barriers are 13 kJ/mol (17%) off on average for molecules in water, and order 49 of 53 clearly different pairs rightly, but its differences are about as far off as the measured ones are large. Against films' etch rates it's 27 kJ/mol (30%) off for Si, Ge and their compounds, and 44 (54%) too low for metals' oxides. It orders only 24 of 35 clear pairs of films rightly, and wrongly makes nitride faster than silica in dilute HF, and Ge slower than Si in H₂O₂.", "The continuum alone hydrates a small ion too weakly, so with few waters the separate reactants lie too high, by tens of kJ/mol where there are none, and the levels above them are too low. The barrier can still be much higher, with so little water to carry a proton or hydrate the group that leaves.", "Water's own path also runs in such a bath, so a barrier above water's doesn't mean that this etchant slows the step."], "members": [{"member": "SiH₂(SiH₃)–SiH₃", "note": "Associative.", "ωB97M-V": 28.3, "PBE0-D3(BJ)": 32.3, "r²SCAN-D4": 25.9, "LC-ωPBE-D3(BJ)": 33.7, "CCSD(T)": 31.6, "ωB97M-V in C-PCM": 22.6}, {"member": "Si(SiH₃)F₂–SiH₃", "note": "Associative.", "ωB97M-V": 34.2, "PBE0-D3(BJ)": 34.7, "r²SCAN-D4": 35.0, "LC-ωPBE-D3(BJ)": 50.6, "CCSD(T)": 32.3, "ωB97M-V in C-PCM": 31.2}], "agreement": {"margin": 4.0, "all methods": {"on_each_member's_sign": {"agree": 2, "disagree": 0}, "on_each_pair's_order": {"agree": 0, "disagree": 0, "too_close_to_tell": 1}}, "PBE0-D3(BJ) against ωB97M-V": {"on_each_member's_sign": {"agree": 2, "disagree": 0}, "on_each_pair's_order": {"agree": 0, "disagree": 0, "too_close_to_tell": 1}, "mean_difference": 2.25, "mean_absolute_difference_as_percent_of_the_mean_size": 7.2, "mean_absolute_difference_in_changes_between_members_as_percent_of_their_mean_size": 59.3}, "r²SCAN-D4 against ωB97M-V": {"on_each_member's_sign": {"agree": 2, "disagree": 0}, "on_each_pair's_order": {"agree": 1, "disagree": 0}, "mean_difference": -0.8, "mean_absolute_difference_as_percent_of_the_mean_size": 5.1, "mean_absolute_difference_in_changes_between_members_as_percent_of_their_mean_size": 54.2}, "LC-ωPBE-D3(BJ) against ωB97M-V": {"on_each_member's_sign": {"agree": 2, "disagree": 0}, "on_each_pair's_order": {"agree": 1, "disagree": 0}, "mean_difference": 10.9, "mean_absolute_difference_as_percent_of_the_mean_size": 34.9, "mean_absolute_difference_in_changes_between_members_as_percent_of_their_mean_size": 186.4}, "CCSD(T) against ωB97M-V": {"on_each_member's_sign": {"agree": 2, "disagree": 0}, "on_each_pair's_order": {"agree": 0, "disagree": 0, "too_close_to_tell": 1}, "mean_difference": 0.7, "mean_absolute_difference_as_percent_of_the_mean_size": 8.3, "mean_absolute_difference_in_changes_between_members_as_percent_of_their_mean_size": 88.1}, "ωB97M-V in C-PCM against ωB97M-V": {"on_each_member's_sign": {"agree": 2, "disagree": 0}, "on_each_pair's_order": {"agree": 1, "disagree": 0}, "mean_difference": -4.35, "mean_absolute_difference_as_percent_of_the_mean_size": 13.9, "mean_absolute_difference_in_changes_between_members_as_percent_of_their_mean_size": 45.8}}}, {"quantity": "the path's highest free energy above the separate reactants at 25 °C, in kJ/mol", "methods_and_checks": ["Each cluster is a free molecule, whose name gives the bond that breaks after a dash, or as atoms 1 and 2 of its SMILES, and one step's rate isn't a film's etch rate. The functionals' values are def2-TZVPD single points by PySCF 2.15.1, in SMD water unless another continuum is named, on B3LYP-D4's structures, which a learned potential proposed, and with B3LYP-D4's vibrations. Any CCSD(T) is Psi4 1.11's DLPNO, with MP2's correction to the basis limit and ωB97M-V's solvation. The separate reactants are the cluster alone, and the etchant with its waters, each at 1 mol/L but for water, which is pure. Every method's barrier is along the path whose top is the lowest found by ωB97M-V, though it may start from a minimum beside that path, and every method's highest free energy is on that same path, which needn't be the lowest by the other methods. These calculations missed their check against measurements. ωB97M-V's barriers are 13 kJ/mol (17%) off on average for molecules in water, and order 49 of 53 clearly different pairs rightly, but its differences are about as far off as the measured ones are large. Against films' etch rates it's 27 kJ/mol (30%) off for Si, Ge and their compounds, and 44 (54%) too low for metals' oxides. It orders only 24 of 35 clear pairs of films rightly, and wrongly makes nitride faster than silica in dilute HF, and Ge slower than Si in H₂O₂.", "The continuum alone hydrates a small ion too weakly, so with few waters the separate reactants lie too high, by tens of kJ/mol where there are none, and the levels above them are too low. The barrier can still be much higher, with so little water to carry a proton or hydrate the group that leaves.", "Water's own path also runs in such a bath, so a barrier above water's doesn't mean that this etchant slows the step."], "members": [{"member": "SiH₂(SiH₃)–SiH₃", "ωB97M-V": 28.3, "PBE0-D3(BJ)": 32.3, "r²SCAN-D4": 25.9, "LC-ωPBE-D3(BJ)": 33.7, "CCSD(T)": 31.6, "ωB97M-V in C-PCM": 22.6}, {"member": "Si(SiH₃)F₂–SiH₃", "ωB97M-V": 18.8, "PBE0-D3(BJ)": 20.8, "r²SCAN-D4": 16.1, "LC-ωPBE-D3(BJ)": 22.3, "CCSD(T)": 20.4, "ωB97M-V in C-PCM": 19.8}], "agreement": {"margin": 4.0, "all methods": {"on_each_member's_sign": {"agree": 2, "disagree": 0}, "on_each_pair's_order": {"agree": 0, "disagree": 0, "too_close_to_tell": 1}}, "PBE0-D3(BJ) against ωB97M-V": {"on_each_member's_sign": {"agree": 2, "disagree": 0}, "on_each_pair's_order": {"agree": 1, "disagree": 0}, "mean_difference": 3.0, "mean_absolute_difference_as_percent_of_the_mean_size": 12.7, "mean_absolute_difference_in_changes_between_members_as_percent_of_their_mean_size": 21.1}, "r²SCAN-D4 against ωB97M-V": {"on_each_member's_sign": {"agree": 2, "disagree": 0}, "on_each_pair's_order": {"agree": 1, "disagree": 0}, "mean_difference": -2.55, "mean_absolute_difference_as_percent_of_the_mean_size": 10.8, "mean_absolute_difference_in_changes_between_members_as_percent_of_their_mean_size": 3.2}, "LC-ωPBE-D3(BJ) against ωB97M-V": {"on_each_member's_sign": {"agree": 2, "disagree": 0}, "on_each_pair's_order": {"agree": 1, "disagree": 0}, "mean_difference": 4.45, "mean_absolute_difference_as_percent_of_the_mean_size": 18.9, "mean_absolute_difference_in_changes_between_members_as_percent_of_their_mean_size": 20.0}, "CCSD(T) against ωB97M-V": {"on_each_member's_sign": {"agree": 2, "disagree": 0}, "on_each_pair's_order": {"agree": 1, "disagree": 0}, "mean_difference": 2.45, "mean_absolute_difference_as_percent_of_the_mean_size": 10.4, "mean_absolute_difference_in_changes_between_members_as_percent_of_their_mean_size": 17.9}, "ωB97M-V in C-PCM against ωB97M-V": {"on_each_member's_sign": {"agree": 2, "disagree": 0}, "on_each_pair's_order": {"agree": 0, "disagree": 0, "too_close_to_tell": 1}, "mean_difference": -2.35, "mean_absolute_difference_as_percent_of_the_mean_size": 14.2, "mean_absolute_difference_in_changes_between_members_as_percent_of_their_mean_size": 70.5}}}]}